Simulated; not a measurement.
{"formula": "K2Li2GeO4", "space_group": "P-1", "property": "band gap", "method": {"name": "HSE06, without phonons or spin–orbit coupling, but for the values that name the coupling", "program": "dft", "known_error": "In our tests on crystals other than halides to which it gave 4 to 6 eV, HSE06 missed 14 measured band gaps by 0.4 eV on average, nearly always too narrow, and 28 edges of absorption by as much, either way."}, "notes": ["Coordinates of k are in the reciprocal axes of the conventional cell."], "structure": {"cell": {"a": 5.513, "b": 5.659, "c": 8.49, "alpha": 82.73, "beta": 72.33, "gamma": 83.05}, "sites": [["K", "2i", 0.0284, 0.1524, 0.2689], ["K", "2i", 0.2837, 0.7269, 0.0247], ["Li", "2i", 0.1947, 0.5921, 0.4192], ["Li", "2i", 0.4245, 0.1856, 0.4392], ["Ge", "2i", 0.3523, 0.311, 0.735], ["O", "2i", 0.1269, 0.3598, 0.6197], ["O", "2i", 0.2238, 0.1967, 0.9389], ["O", "2i", 0.3907, 0.8723, 0.3905], ["O", "2i", 0.4973, 0.4286, 0.2687]], "relaxed_in": "r²SCAN", "starting_structure": "a guess, made by putting other elements into another crystal's structure, and relaxing or resizing it with learned potentials"}, "values": {"band_gap_eV": 5.37, "gap_type": "indirect", "valence_top_at": "zone-boundary point k = (0, 0.5, 0)", "conduction_bottom_at": "Γ", "least_direct_gap_eV": 5.44, "least_direct_gap_at": "Γ", "band_gap_with_spin_orbit_eV": 5.37}, "ground_state": {"method": "r²SCAN", "program": "dft", "energy_above_hull_meV_per_atom": 2, "band_gap_eV": 4.32, "magnetic_order": "none"}, "notes_on_the_results": {"notes": ["Spin–orbit coupling doesn't change the gap in r²SCAN on this structure, and so is taken not to change HSE06's."]}, "run_times": {"this_property": ["HSE06 single point with band energies (18 atoms, 24 k-points, bands at 4 k-points): 12 s on 16 vCPUs (AMD EPYC).", "r²SCAN+SOC single point with band energies (18 atoms, 48 k-points, with a search for the band edges over many further k-points): 18 s on 16 vCPUs (AMD EPYC).", "Together these used 8.0 vCPU-minutes.", "Of these, the runs added for a study of the band edges with spin–orbit coupling (methods run: r²SCAN+SOC) used 4.8 vCPU-minutes.", "A calculation may also rest on runs that weren't added for it."]}}